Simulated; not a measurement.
{"reaction": "SiH2ClCH3 + H2 → SiH3Cl + CH4", "what": "Hydrogenolysis in the gas: one H of H2 takes the place of CH3 on Si, and that leaves with the other.", "about": "One reaction of two uncharged molecules in the gas. The first is a precursor for atomic layer or chemical vapour deposition, a fragment of one or the product of its earlier exchanges, and the other a co-reactant, etchant, by-product or radical that it may meet. Such reactions run where doses overlap, and are only analogues of those on a surface. The reaction was listed by rule, so the same pair may react faster in another way, and its molecules may never have been made. Each is taken as a monomer, though some, such as BH3 and many of Al's, dimerise. Formulas show which atoms are joined, and no multiple bonds.", "method": {"program": "PySCF 2.15.1, in Gaussian basis sets with density fitting. Elements beyond Kr have scalar-relativistic core potentials, and lighter ones no relativity.", "search": "The learned potential OrbMol-v2 searched each molecule's shapes, conformers and spins. It sought the path from random guesses with the bonds half made, and by drawing the free molecules together, and followed each saddle down on both sides. Isomers of one complex are taken to interconvert freely.", "structures": "The lowest few forms of each molecule and the lowest path's saddles were relaxed in ωB97X-D3(BJ), in def2-TZVP with def2-SVP on C and H. So were that path's intermediates, and the reactants' complex and the deepest one where the potential binds them by over 34 kJ/mol, in one whole spin. That functional also gave the harmonic vibrations (by finite differences), the dipoles, the Mayer bond orders and the Hirshfeld charges, whose free atoms are spherical, spin-restricted Hartree–Fock ones.", "energies": "Single points on those structures in def2-TZVPD, with no counterpoise correction. ωB97M-V is the main method, and each molecule has the spin that is lowest in it. Open shells are unrestricted, and so is a singlet saddle, pair's complex or molecule with a partly filled d shell, where ωB97X-D3(BJ) finds that lower. Those states were tested for stability only in that functional, from which the others start. The d⁰ molecules of Cr, Ru and Os were tested too, unless a doubt says otherwise, but are taken as open shells only where all four functionals prefer that by 8 kJ/mol or more, since exact exchange favours it. Other singlet molecules are restricted and untested. r²SCAN has no exact exchange, and usually puts barriers too low. Spin–orbit coupling is left out, but for the levels of free O, OH and halogen atoms, which are from separate first-order PBE0 runs in our DFT code.", "CCSD(T)": "On restricted Hartree–Fock orbitals with a frozen core, in def2-TZVPP, plus MP2's change on going to def2-QZVPP. It isn't extrapolated to a complete basis. Transition metals' outer s and p shells, and the d shells of Ga to Br and In to I, are correlated in these valence bases with no counterpoise correction, which overbinds their saddles and complexes (by up to 26 kJ/mol, or 39%, in a few tests in MP2).", "thermal_terms": "Ideal gases at 1 bar, of rigid rotors with unscaled harmonic vibrations, each in one conformer. The entropy of modes under about 100 cm⁻¹ is damped by Grimme's formula. All the methods share these terms.", "rates": "Transition-state theory from the free reactants over each saddle, with Eckart's tunnelling. That is in series with their meeting, as hard spheres 5 Å across, and with the products' parting, by detailed balance with such a meeting (or for a single product, with its falling apart at kT/h). They're forward rates, in the limit of high pressure, with any complex in a steady state. An error of 10 kJ/mol changes one eightfold at 300 °C. The shared entropies' error can be tenfold too, and isn't in the spread."}, "known_errors": ["Against measurements on small molecules, ωB97M-V missed three of our five marks. Its reaction enthalpies are off by 7 kJ/mol on average (8%) in 27 cases with no transition metal, which passed, and by 20 (24%) in 14 with one, which missed. Its 16 rates of abstraction are off threefold on average, which passed. Its 12 other rates are off twentyfold, and their changes between like cases by 106%, which missed. The worst are its only two of transition metals: Ti(NMe2)4 with NH3 is ten million times too slow, for no known reason, and Fe(CO)4 with H2, which changes spin, 20,000 times too fast. Its 20 activation energies are off by 7 kJ/mol (42%), which missed. In that order CCSD(T), which lacks that Ti case, is off by 6%, 16%, elevenfold, eightfold and 21%. Four more cases have no calculated rate. Nearly all the rates are of silanes and germanes, and none is of Mo, W, Ru, Rh or Ir, nor of an exchange between centres, a silylation, an addition to an oxo or a transfer of O.", "In 47 random cases with a rate, most of them small, a separate search from other random starts gave one over ten times higher in 1 (2%), by 300,000 times, and over ten times lower in 2.", "DFT refines only the potential's lowest saddle for a stage, unless that fails. "], "molecules": {"SiH2ClCH3": {"spin": "singlet", "reacting_bonds": ["Si–C 1.86 Å, order 1.13"], "charges_e": ["Si +0.35"], "dipole_D": 1.95, "symmetry_number": 1}, "H2": {"spin": "singlet", "reacting_bonds": ["H–H 0.76 Å, order 1.00"], "dipole_D": 0.0, "symmetry_number": 2}, "SiH3Cl": {"spin": "singlet", "reacting_bonds": ["Si–H 1.48 Å, order 0.95"], "charges_e": ["Si +0.34"], "dipole_D": 1.34, "symmetry_number": 3}, "CH4": {"spin": "singlet", "reacting_bonds": ["H–C 1.10 Å, order 1.00"], "dipole_D": 0.0, "symmetry_number": 12}}, "reaction_enthalpy_at_298_K_kJ_mol": {"ωB97M-V": -4.9, "PW6B95-D3(BJ)": -7.4, "PBE0-D3(BJ)": -5.3, "r²SCAN-D4": -2.9, "CCSD(T)": -6.7, "range": "4.5 kJ/mol, of values near zero", "signs": "agree"}, "of_which_zero_point_kJ_mol": 14.5, "reaction_entropy_at_298_K_J_mol_K": 9.1, "ωB97M-V_reaction_free_energy_at_1_bar_kJ_mol": {"100 °C": -8.2, "200 °C": -8.5, "300 °C": -8.4, "400 °C": -7.9}, "paths": [{"whole_spin": "singlet", "tries": 192, "path": "The lowest found. A lower one may exist.", "stages": [{"saddle_between": "the reactants' complex and the products' complex, by descents in DFT", "imaginary_mode_cm-1": "1270i", "enthalpy_over_the_free_reactants_at_298_K_kJ_mol": {"ωB97M-V": 276.0, "PW6B95-D3(BJ)": 269.5, "PBE0-D3(BJ)": 255.9, "r²SCAN-D4": 258.1, "CCSD(T)": 285.4, "range": "29.5 kJ/mol, 11% of their mean size", "signs": "agree"}, "of_which_zero_point_kJ_mol": 13.5, "entropy_at_298_K_J_mol_K": -124.2, "parting": ["Si–C 2.14 Å, order 0.59", "H–H 1.20 Å, order 0.29"], "forming": ["Si–H 1.66 Å, order 0.57", "H–C 1.31 Å, order 0.41"], "other_bonds_between_the_two": ["Si–H 1.63 Å, order 0.31"], "charge_on_the_first_reactants_atoms_e": 0.03, "structure_Å": "C 0.00 0.00 0.00; H 0.29 0.83 -0.66; H 0.84 -0.33 0.63; H -0.32 -0.85 -0.63; Si -1.04 1.15 1.48; H -1.04 0.54 2.81; H -1.85 2.25 0.91; Cl 0.75 2.32 1.77; H -2.25 0.10 1.05; H -1.23 -0.09 0.44"}]}], "rates": {"°C": [100, 200, 300, 400], "log10_rate_constant_cm3_per_molecule_and_s": {"ωB97M-V": [-51.0, -42.9, -37.6, -33.8], "PW6B95-D3(BJ)": [-50.1, -42.2, -37.0, -33.3], "PBE0-D3(BJ)": [-48.2, -40.7, -35.8, -32.3], "r²SCAN-D4": [-48.5, -40.9, -36.0, -32.5], "CCSD(T)": [-52.3, -44.0, -38.5, -34.6], "range": [4.1, 3.3, 2.7, 2.3]}, "ωB97M-V_log10_chance_per_collision": [-42.2, -34.2, -28.9, -25.2], "ωB97M-V_limited_at_300_°C_by": "a saddle", "ωB97M-V_tunnelling_factor_at_the_highest_saddle": [3.6, 2.0, 1.6, 1.4]}, "run_times": ["search over shapes, conformers and spins, with the learned potential OrbMol-v2, 4 runs (2 to 8 atoms): 9 to 14 s each on 4 vCPUs (AMD EPYC, Intel Xeon).", "ωB97X-D3(BJ) relaxations and vibrations, and single points in four functionals, in PySCF, 4 runs (2 to 8 atoms): 8 to 65 s each on 4 vCPUs (AMD EPYC).", "search for a reaction's path, with the learned potential OrbMol-v2, 2 runs (10 atoms): 185 to 346 s each on 16 vCPUs (AMD EPYC).", "ωB97X-D3(BJ) saddle search and vibrations, and single points in four functionals, in PySCF (10 atoms): 380 s on 4 vCPUs (AMD EPYC).", "CCSD(T) in a triple-zeta basis, and MP2 in that and a quadruple-zeta one, in PySCF (10 atoms): 82 s on 8 vCPUs (AMD EPYC).", "CCSD(T) in a triple-zeta basis, and MP2 in that and a quadruple-zeta one, in PySCF, 4 runs (2 to 8 atoms): 4 to 145 s each on 4 vCPUs (AMD EPYC)."]}